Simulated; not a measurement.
{"material": "amorphous Si₈₃Al₁₂Ta₅ oxide", "family": "silicate, aluminate and oxynitride glasses", "design": {"Al": 12, "Mg": 0, "Sr": 0, "La": 0, "Y": 0, "Sc": 0, "Ta": 5, "Ti": 0, "nitrogen": 0}, "nominal_atomic_percent": {"Si": 27.99, "Al": 4.05, "Ta": 1.69, "O": 66.27}, "method": "One small cell of this glass, which a learned potential quenched from the melt. r²SCAN in the DFT code relaxed the atoms without spin, in a cell whose volume the potential had set, and HSE06 was run on the result. A gap lies between a cell's highest filled and lowest empty levels at Γ, so tail and defect states count. The formation energy is from the elements' crystals and O₂ and N₂ molecules, with no correction. The quench is many orders of magnitude faster than any real melt's, and the glass has no hydrogen or pores, so a deposited film may be denser or lighter. This composition may crystallise or unmix when it is really melted.", "check_against_measurements": "None of these values has been checked against measurements.", "atoms_in_the_cell": {"Al": 3, "O": 53, "Si": 23, "Ta": 1}, "shows_crystalline_order": false, "formation_energy_ev_per_atom": -2.932, "r2scan_gap_ev": 4.019, "hse06_gap_ev": 5.22, "relaxation": {"converged": true, "steps": 5, "energy_change_ev": -0.069, "largest_force_left_ev_per_angstrom": 0.044}, "structure_from_the_learned_potential": {"cubic_cell_side_angstrom": 10.711, "positions_angstrom": {"Al": [[0.715, 5.662, 7.15], [1.036, 8.656, 2.328], [2.418, 0.569, 8.016]], "O": [[9.43, 10.341, 5.03], [6.082, 5.452, 2.274], [3.512, 1.385, 9.393], [4.447, 6.387, 8.449], [8.633, 7.887, 4.763], [3.224, 0.717, 6.52], [8.029, 5.166, 4.141], [5.037, 6.888, 0.249], [6.18, 10.25, 0.939], [10.073, 8.996, 2.791], [3.983, 6.916, 2.721], [10.121, 2.057, 5.97], [2.212, 9.746, 8.796], [5.404, 0.978, 5.231], [4.797, 10.089, 3.058], [7.364, 3.241, 2.441], [4.021, 3.177, 5.633], [7.51, 10.576, 9.432], [7.746, 1.469, 5.958], [8.858, 4.323, 9.803], [5.713, 1.741, 7.711], [7.537, 9.893, 3.312], [0.268, 7.178, 7.852], [2.816, 5.269, 4.387], [1.47, 8.669, 0.611], [5.935, 1.861, 10.274], [0.35, 5.018, 0.37], [8.649, 5.38, 1.55], [9.757, 3.045, 1.35], [6.542, 10.059, 7.044], [0.116, 4.125, 7.65], [2.12, 9.864, 2.966], [10.449, 9.239, 9.504], [1.364, 7.069, 2.992], [6.739, 5.717, 9.348], [9.088, 6.886, 9.581], [8.609, 8.674, 7.829], [10.637, 5.863, 5.549], [3.233, 1.343, 3.879], [8.364, 5.684, 7.292], [6.278, 8.01, 2.27], [2.65, 5.12, 7.063], [6.221, 8.301, 8.983], [4.448, 3.736, 8.775], [2.569, 5.008, 1.744], [2.485, 5.194, 9.71], [2.122, 2.96, 0.277], [8.102, 1.168, 0.992], [1.251, 0.512, 10.594], [3.435, 0.868, 1.328], [1.157, 1.735, 7.903], [1.483, 3.31, 5.636], [9.091, 1.689, 3.546]], "Si": [[9.579, 4.454, 0.562], [3.896, 1.54, 5.328], [3.36, 0.122, 2.801], [1.879, 4.555, 0.375], [2.545, 1.432, 0.13], [2.609, 6.09, 2.972], [8.59, 2.214, 2.111], [5.63, 6.883, 9.456], [4.955, 2.214, 9.032], [8.29, 5.603, 8.972], [5.313, 6.81, 1.847], [6.932, 0.624, 0.035], [7.24, 9.396, 8.344], [6.37, 0.866, 6.498], [0.517, 2.769, 6.873], [8.955, 9.279, 3.884], [1.212, 9.633, 10.079], [6.2, 9.609, 2.429], [9.094, 1.208, 5.105], [9.862, 8.006, 8.673], [7.52, 4.84, 2.597], [2.795, 4.215, 5.578], [3.548, 5.068, 8.526]], "Ta": [[8.854, 6.185, 5.485]]}}, "structure_relaxed_by_dft": {"cubic_cell_side_angstrom": 10.711, "positions_angstrom": {"Al": [[0.707, 5.685, 7.142], [1.037, 8.654, 2.336], [2.381, 0.551, 8.002]], "O": [[9.426, 10.356, 5.055], [6.104, 5.456, 2.268], [3.5, 1.356, 9.394], [4.455, 6.375, 8.445], [8.622, 7.912, 4.817], [3.214, 0.73, 6.527], [8.042, 5.196, 4.137], [5.051, 6.88, 0.248], [6.167, 10.236, 0.948], [10.068, 8.995, 2.819], [3.991, 6.922, 2.706], [10.106, 2.085, 5.971], [2.178, 9.727, 8.788], [5.405, 0.973, 5.227], [4.792, 10.068, 3.075], [7.384, 3.252, 2.445], [4.034, 3.178, 5.627], [7.481, 10.57, 9.433], [7.737, 1.485, 5.961], [8.862, 4.335, 9.789], [5.698, 1.708, 7.714], [7.537, 9.901, 3.325], [0.252, 7.208, 7.814], [2.827, 5.269, 4.377], [1.456, 8.665, 0.616], [5.922, 1.852, 10.281], [0.357, 5.015, 0.36], [8.67, 5.369, 1.54], [9.753, 3.028, 1.323], [6.554, 10.049, 7.025], [0.115, 4.153, 7.651], [2.123, 9.856, 2.975], [10.433, 9.257, 9.521], [1.378, 7.061, 2.995], [6.751, 5.722, 9.348], [9.108, 6.889, 9.571], [8.61, 8.687, 7.833], [10.627, 5.873, 5.521], [3.234, 1.336, 3.887], [8.362, 5.7, 7.284], [6.3, 8.006, 2.271], [2.655, 5.116, 7.058], [6.216, 8.294, 8.97], [4.435, 3.711, 8.758], [2.586, 5.012, 1.735], [2.484, 5.192, 9.706], [2.131, 2.949, 0.282], [8.087, 1.16, 1.002], [1.25, 0.507, 10.605], [3.444, 0.856, 1.342], [1.147, 1.749, 7.897], [1.485, 3.327, 5.641], [9.088, 1.688, 3.544]], "Si": [[9.588, 4.441, 0.546], [3.898, 1.536, 5.335], [3.358, 0.109, 2.816], [1.891, 4.54, 0.372], [2.546, 1.415, 0.145], [2.621, 6.094, 2.96], [8.59, 2.212, 2.11], [5.63, 6.877, 9.454], [4.937, 2.181, 9.035], [8.304, 5.621, 8.962], [5.331, 6.81, 1.846], [6.916, 0.616, 0.042], [7.235, 9.392, 8.336], [6.369, 0.854, 6.492], [0.516, 2.79, 6.872], [8.96, 9.297, 3.906], [1.207, 9.633, 10.089], [6.197, 9.604, 2.443], [9.088, 1.225, 5.111], [9.864, 8.029, 8.677], [7.544, 4.848, 2.59], [2.806, 4.209, 5.562], [3.55, 5.052, 8.521]], "Ta": [[8.853, 6.206, 5.492]]}}, "run_times": ["a learned potential's quench at 7 K/ps in LAMMPS, 4 melts to a run, 4 runs (398 to 403 atoms): 5,399 to 5,579 s each on 4 vCPUs (AMD EPYC).", "a learned potential's quench of 6 small cells in LAMMPS (80 atoms): 323 s on 4 vCPUs (AMD EPYC).", "r²SCAN relaxation, 6 runs (80 atoms): 31 to 54 s each on 16 vCPUs (AMD EPYC).", "r²SCAN single point, 6 runs (80 atoms): 6 to 23 s each on 16 vCPUs (AMD EPYC, Intel Xeon).", "HSE06 single point, 6 runs (80 atoms): 21 to 24 s each on 16 vCPUs (AMD EPYC, Intel Xeon)."]}